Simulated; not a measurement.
{"subject": "Segregation of Ag to the (11-23)[1-100] symmetric tilt boundary of Ru (hcp)", "series": ["Guests at the (11-23)[1-100] symmetric tilt boundary of Ru (hcp), in which the guest changes", "Ag at the grain boundaries of Ru (hcp), in which the boundary changes", "Ag at the (11-23)[1-100] symmetric tilt boundary of hcp metals, in which the host changes"], "method": "Plane-wave PAW r²SCAN, at a cutoff of 450 eV, with no spin–orbit coupling, zero-point energy or entropy. The periodic cell has 156 sites and one guest for every 0.83 nm² of the boundary, 9.2 Å from its images. Its size is fixed, and its second boundary, whose atoms are held, is 13.0 Å away. The learned potential PET-MAD proposed forms at the boundary from 23 starts. r²SCAN relaxed 7 of those forms, mostly the likeliest to be lowest. The perfect crystal, in a cell of 96 sites, was searched likewise. The starts had the guest both on sites and in holes, and an atom that it replaces goes to the perfect crystal. A guest beside a vacancy wasn't tried, and a large one may lie lower there. Relaxations ran to 0.015 eV/Å, looser than the program's default, on 4 k-points with a Gaussian smearing of 0.25 eV. Each energy is a single point on 25 k-points, at a smearing of 0.15 eV, with a search for lower electronic states, extrapolated to no smearing. In those the program solves a few k-points and interpolates to the rest, which isn't its default, and the search's trials take a coarser mesh. The other cells' meshes are about as dense. The other methods are such single points on r²SCAN's lowest structures, scaled to their own volume of Ru: PBEsol (360 eV, lengths × 0.9954) and RPBE (360 eV, lengths × 1.0116). Neighbours are an element's atoms up to 1.25 times as far as its nearest. A segregation energy is a form's energy less that of the guest's lowest form in the perfect crystal, so a negative one means that the boundary binds it. Whether the guest would dissolve or precipitate isn't tested.", "known_errors": "In our tests on 14 cases in metals, twice the area moved the lowest segregation energy by 0.04 eV on average (6% of the mean size, and at most 0.20 eV), and the change in the work of separation by 0.05 eV on average (5% of the mean size, and at most 0.39 eV). Harder searches on other potentials found a form over 0.05 eV lower, in the bulk or at the boundary, in none of 40 random cases, and on the faces in 1 of 40.", "lab_check": "This sort missed its lab check, of segregation energies in metals. Differences between guests' enthalpies in one metal were off by 0.43 eV, or 139% of their measured size. The median of three of our higher-energy boundaries stood for a polycrystal. Ours is the lowest site's energy at 0 K, while a measurement is made hot, and averages over many sites.", "clean_boundary": {"method": "r²SCAN", "crystal": "hcp", "disorientation_deg": 87.18, "energy_J_m2": 1.886, "excess_volume_A": 0.29, "work_of_separation_J_m2": 5.13, "roomiest_hole_radius_A": 2.09, "roomiest_hole_radius_in_the_bulk_A": 1.89, "repeat_in_coincidence_cells": 1, "found_by": "A search of 1,621 trials on interatomic potentials, ranked by the learned PET-MAD, varied the grains' slide, the boundary's number of atoms and its repeat, at the crystal's composition. r²SCAN relaxed the lowest candidates, and this is the lowest of those that ended soundly, or the simplest that ties with it."}, "in_the_perfect_crystal": [{"form": "in place of Ru", "r²SCAN": {"site_without_the_guest": {"neighbours": "12 Ru at a mean 2.67 Å", "Voronoi_volume_A3": 13.5}, "guest_to_neighbours_A": {"Ru": [2.69, 2.69, 2.69, 2.7, 2.7, 2.7, 2.74, 2.74, 2.74, 2.74, 2.74, 2.74]}, "guest_Voronoi_volume_A3": 14.2, "largest_move_of_the_host_A": 0.06, "guest_Bader_charge_e": -0.12}}], "at_the_boundary": [{"form": "in place of Ru, on the plane (the roomiest site)", "such_places_per_nm2": 3.63, "r²SCAN": {"site_without_the_guest": {"neighbours": "12 Ru at a mean 2.77 Å", "Voronoi_volume_A3": 15.4}, "guest_to_neighbours_A": {"Ru": [2.73, 2.73, 2.73, 2.73, 2.78, 2.79, 2.85, 2.85, 2.91, 2.92, 2.92, 2.92]}, "guest_Voronoi_volume_A3": 16.2, "largest_move_of_the_host_A": 0.1, "guest_Bader_charge_e": -0.07, "segregation_energy_eV": -1.25}}, {"form": "in place of Ru, 0.6 Å from the plane", "such_places_per_nm2": 7.26, "r²SCAN": {"site_without_the_guest": {"neighbours": "10 Ru at a mean 2.67 Å", "Voronoi_volume_A3": 14.6}, "guest_to_neighbours_A": {"Ru": [2.6, 2.61, 2.62, 2.69, 2.72, 2.78, 2.8, 2.85, 3.01, 3.01, 3.08, 3.11]}, "guest_Voronoi_volume_A3": 15.8, "largest_move_of_the_host_A": 0.22, "guest_Bader_charge_e": -0.09}}, {"form": "in place of Ru, 1.2 Å from the plane", "such_places_per_nm2": 7.26, "r²SCAN": {"site_without_the_guest": {"neighbours": "10 Ru at a mean 2.65 Å", "Voronoi_volume_A3": 14.2}, "guest_to_neighbours_A": {"Ru": [2.51, 2.66, 2.67, 2.69, 2.69, 2.71, 2.73, 2.76, 2.76, 3.03]}, "guest_Voronoi_volume_A3": 15.4, "largest_move_of_the_host_A": 0.15, "guest_Bader_charge_e": -0.13}}, {"form": "in place of Ru, 1.7 Å from the plane", "such_places_per_nm2": 7.26, "r²SCAN": {"site_without_the_guest": {"neighbours": "11 Ru at a mean 2.66 Å", "Voronoi_volume_A3": 13.8}, "guest_to_neighbours_A": {"Ru": [2.62, 2.67, 2.69, 2.7, 2.71, 2.71, 2.71, 2.72, 2.72, 2.78, 2.92]}, "guest_Voronoi_volume_A3": 15.0, "largest_move_of_the_host_A": 0.24, "guest_Bader_charge_e": -0.12}}, {"form": "in place of Ru, 2.0 Å from the plane", "such_places_per_nm2": 7.26, "r²SCAN": {"site_without_the_guest": {"neighbours": "11 Ru at a mean 2.68 Å", "Voronoi_volume_A3": 14.2}, "guest_to_neighbours_A": {"Ru": [2.59, 2.66, 2.69, 2.73, 2.75, 2.76, 2.76, 2.77, 2.8, 2.83, 2.86]}, "guest_Voronoi_volume_A3": 15.3, "largest_move_of_the_host_A": 0.17, "guest_Bader_charge_e": -0.12}}, {"form": "in place of Ru, 3.1 Å from the plane", "such_places_per_nm2": 7.26, "r²SCAN": {"site_without_the_guest": {"neighbours": "12 Ru at a mean 2.68 Å", "Voronoi_volume_A3": 13.6}, "guest_to_neighbours_A": {"Ru": [2.67, 2.68, 2.7, 2.7, 2.7, 2.71, 2.74, 2.75, 2.75, 2.77, 2.78, 2.79]}, "guest_Voronoi_volume_A3": 14.3, "largest_move_of_the_host_A": 0.1, "guest_Bader_charge_e": -0.12}}, {"form": "in place of Ru, 3.6 Å from the plane (the tightest site)", "such_places_per_nm2": 7.26, "r²SCAN": {"site_without_the_guest": {"neighbours": "12 Ru at a mean 2.67 Å", "Voronoi_volume_A3": 13.4}, "guest_to_neighbours_A": {"Ru": [2.68, 2.68, 2.69, 2.69, 2.69, 2.7, 2.71, 2.73, 2.74, 2.75, 2.77, 2.78]}, "guest_Voronoi_volume_A3": 14.2, "largest_move_of_the_host_A": 0.11, "guest_Bader_charge_e": -0.12}}], "lowest_form": {"segregation_energy_eV": {"r²SCAN": -1.25, "PBEsol": -1.2, "RPBE": -1.19}, "agreement": "The methods agree on the sign. In r²SCAN, PBEsol and RPBE the boundary binds the guest. They span 0.06 eV, or 5% of the largest."}, "cohesion": {"method": "The cell is parted at the weakest cut that was found for the clean boundary (others may be as weak) by 13 Å of vacuum, with a dipole correction, and relaxed. The change in the work of separation is the guest's energy on the faces less that in its lowest form at the boundary (Rice and Wang's measure), so a positive one strengthens it and a negative one embrittles it. This is ideal brittle parting, with no plasticity, and it matters only as far as the guest gathers there. r²SCAN relaxed 3 of the potential's forms on the faces.", "lab_check": "This sort passed its lab check, of the sign of a guest's effect on cohesion in metals. Most of those measurements are loose, and the size of the change is unchecked.", "doubts": ["Some of these results are doubtful; see the notes after them."], "with_the_guest_in_its_lowest_form_on_or_just_under_either_face": {"form": "in place of Ru, 0.4 Å beyond the outermost plane of a face", "r²SCAN": {"site_without_the_guest": {"neighbours": "6 Ru at a mean 2.59 Å"}, "guest_off_that_site_A": 0.39, "guest_to_neighbours_A": {"Ru": [2.77, 2.8, 2.84, 2.85, 2.85, 2.87]}, "largest_move_of_the_host_A": 0.09, "guest_Bader_charge_e": -0.05, "change_in_work_function_eV": -0.04, "segregation_energy_eV": -2.6}, "change_in_work_of_separation_eV_per_guest": {"r²SCAN": -1.35, "PBEsol": -1.37, "RPBE": -1.41}, "at_this_coverage": {"r²SCAN": {"J_m2": -0.26, "percent_of_the_clean_work": -5.1}}, "agreement": "The methods agree on the sign. In r²SCAN, PBEsol and RPBE it lowers the work of separation of the boundary. They span 0.06 eV, or 4% of the largest."}, "with_the_guest_left_where_that_cut_finds_it": "the same form", "notes_on_the_results": {"doubts": ["In r²SCAN, on the faces, the cell without the guest is magnetic, which may be an artefact."]}}, "structure": {"about": "The lowest form at the boundary, relaxed in r²SCAN, in Å, from the guest outwards. The boundary is normal to z.", "cell": [[7.025, -5.884, 0.0], [7.025, 5.884, 0.0], [0.0, 0.0, 26.038]], "atoms": "Ag 0.00 0.00 0.00; Ru -1.38 1.61 1.71; Ru 1.38 1.62 -1.71; Ru 2.27 -0.93 -1.19; Ru -2.27 -0.94 1.19; Ru -0.20 -1.81 -2.10; Ru 0.19 -1.81 2.11; Ru 0.98 0.72 2.58; Ru -0.98 0.72 -2.58; Ru 1.13 2.61 0.60; Ru -1.13 2.62 -0.60; Ru 2.49 -0.93 1.22; Ru -2.49 -0.92 -1.22; Ru 1.20 -3.30 -0.59; Ru -1.20 -3.30 0.59; Ru 1.37 -0.26 -3.58; Ru -1.38 -0.26 3.58; Ru 3.29 1.59 1.69; Ru -3.30 1.59 -1.69; Ru -3.55 2.56 0.59; Ru 3.55 2.57 -0.59; Ru 0.19 3.16 3.09; Ru -0.19 3.17 -3.09; Ru 3.70 0.71 -2.56; Ru -3.70 0.71 2.56; Ru 2.16 -2.72 -3.09; Ru -2.17 -2.72 3.09; Ru 4.70 0.11 0.01; Ru -4.70 0.11 -0.01; Ru -0.97 -4.31 -1.68; Ru 0.97 -4.31 1.68; Ru 0.97 -1.17 4.56; Ru -0.97 -1.17 -4.56; Ru -2.52 -2.72 -3.09; Ru 2.52 -2.72 3.09; Ru 3.31 -0.26 3.61; Ru -3.32 -0.26 -3.61; Ru 0.11 4.98 1.21; Ru -2.17 2.23 4.09; Ru 2.17 2.23 -4.09; Ru -0.11 4.99 -1.21; Ru 0.18 1.30 5.04; Ru -0.18 1.30 -5.04; Ru 4.52 -1.73 -2.05; Ru -4.52 -1.74 2.05; Ru 2.51 2.22 4.09; Ru -2.51 2.23 -4.09; Ru -0.17 -3.64 -4.07; Ru 0.17 -3.64 4.07; Ru 4.84 -1.75 2.04; Ru -4.84 -1.75 -2.04; Ru 3.72 -1.18 -4.54; Ru -3.72 -1.18 4.54; Ru 1.38 -2.12 -5.53; Ru -1.39 -2.12 5.53; Ru 5.65 0.70 2.56; Ru -5.65 0.70 -2.56; Ru -2.17 0.36 6.02; Ru 2.17 0.36 -6.02; Ru 2.52 0.35 6.03; Ru -2.52 0.36 -6.03; Ru -1.38 4.71 4.55; Ru 1.37 4.71 -4.55; Ru 0.96 3.76 5.53; Ru -0.96 3.76 -5.53; Ru 3.30 -2.12 5.54; Ru -3.30 -2.12 -5.54; Ru 4.50 1.30 -5.04; Ru -4.50 1.30 5.04; Ru 0.17 -0.57 7.01; Ru -0.17 -0.56 -7.01; Ru 6.06 -0.25 -3.61; Ru -6.06 -0.26 3.60; Ru 4.87 1.29 5.04; Ru -4.87 1.30 -5.04; Ru -1.37 2.83 6.51; Ru 1.38 2.83 -6.51; Ru -0.96 -3.05 -6.51; Ru 0.96 -3.05 6.51; Ru 0.96 1.91 7.49; Ru -0.96 1.91 -7.50; Ru 3.31 2.84 6.51; Ru -3.31 2.84 -6.52; Ru -0.17 -5.53 -6.03; Ru 0.17 -5.54 6.03; Ru -4.51 -0.57 7.00; Ru 4.51 -0.56 -7.00; Ru -2.16 -1.50 7.99; Ru 2.16 -1.50 -7.99; Ru -2.52 -1.50 -7.99; Ru 2.53 -1.50 7.99; Ru 4.86 -0.57 7.00; Ru -4.86 -0.56 -7.00; Ru -3.73 1.91 7.49; Ru 3.73 1.91 -7.49; Ru 1.38 -3.97 -7.50; Ru -1.38 -3.97 7.49; Ru -1.38 0.96 8.48; Ru 1.38 0.97 -8.48; Ru 0.18 4.38 7.99; Ru -0.18 4.39 -7.99; Ru -3.30 0.97 -8.48; Ru 3.30 0.97 8.48; Ru 0.17 -2.44 8.94; Ru -0.17 -2.44 -8.94; Ru 0.97 0.05 9.43; Ru -0.96 0.05 -9.43; Ru -2.17 3.45 8.94; Ru 2.18 3.45 -8.94; Ru -0.96 -4.92 -8.48; Ru 0.96 -4.92 8.48; Ru 2.51 3.45 8.94; Ru -2.51 3.45 -8.94; Ru -3.72 0.05 9.43; Ru 3.72 0.05 -9.43; Ru 0.18 2.51 9.94; Ru -0.18 2.51 -9.94; Ru -1.37 -0.92 10.46; Ru 1.38 -0.92 -10.46; Ru -2.16 -3.38 9.94; Ru 2.17 -3.38 -9.94; Ru -2.52 -3.38 -9.94; Ru 2.52 -3.38 9.94; Ru -5.65 0.05 -9.43; Ru 5.65 0.05 9.43; Ru -3.31 -0.92 -10.46; Ru 3.31 -0.92 10.46; Ru 2.17 1.55 -10.99; Ru -2.17 1.55 10.99; Ru -2.51 1.55 -10.99; Ru 2.51 1.55 10.99; Ru 0.95 -1.79 11.33; Ru -0.95 -1.79 -11.33; Ru 0.97 4.97 10.46; Ru -0.97 4.97 -10.46; Ru -0.17 -4.34 -10.99; Ru 0.17 -4.34 10.99; Ru 0.11 0.69 11.81; Ru -0.11 0.69 -11.81; Ru -3.74 -1.79 11.33; Ru 3.74 -1.79 -11.33; Ru -1.39 4.09 11.33; Ru 1.40 4.09 -11.33; Ru -4.57 0.69 11.81; Ru 4.57 0.69 -11.81; Ru -4.79 0.69 -11.81; Ru 4.80 0.69 11.81; Ru -1.21 -2.80 12.44; Ru 1.21 -2.80 -12.44; Ru 1.14 3.08 12.44; Ru -1.13 3.08 -12.44; Ru 3.48 -2.80 12.44; Ru -3.47 -2.80 -12.44; Ru -2.34 -0.33 13.02; Ru 2.34 -0.33 13.02; Ru 0.00 5.56 13.02"}, "run_times": ["relaxations with the learned potential PET-MAD, which propose the guest's sites, 3 runs (96 to 156 atoms): 122 to 204 s each on 16 vCPUs (AMD EPYC, Intel Xeon).", "r²SCAN relaxation, 13 runs (96 to 156 atoms): 79 to 830 s each on 8 vCPUs (AMD EPYC, AMD EPYC 9755, Intel Xeon, Intel Xeon 6975P-C).", "r²SCAN single point, with a search for lower electronic states, in the DFT code, 2 runs (96 atoms): 659 to 938 s each on 8 vCPUs (AMD EPYC).", "PBEsol stresses of the perfect crystal, for its lattice, in the DFT code (2 atoms): 13 s on 16 vCPUs (AMD EPYC).", "PBEsol single point, with a search for lower electronic states, in the DFT code, 2 runs (96 atoms): 295 to 612 s each on 8 vCPUs (AMD EPYC).", "RPBE stresses of the perfect crystal, for its lattice, in the DFT code (2 atoms): 13 s on 16 vCPUs (AMD EPYC).", "RPBE single point, with a search for lower electronic states, in the DFT code, 2 runs (96 atoms): 255 to 512 s each on 8 vCPUs (AMD EPYC).", "r²SCAN single point, with a search for lower electronic states, in the DFT code (156 atoms): 1,541 s on 16 vCPUs (Intel Xeon).", "r²SCAN single point, with a search for lower electronic states, in the DFT code, 9 runs (156 atoms): 50 to 313 s each on one H100.", "PBEsol single point, with a search for lower electronic states, in the DFT code, 2 runs (156 atoms): 27 to 40 s each on one H100.", "PBEsol single point, with a search for lower electronic states, in the DFT code, 2 runs (156 atoms): 25 to 37 s each on one H200.", "RPBE single point, with a search for lower electronic states, in the DFT code, 2 runs (156 atoms): 36 to 47 s each on one H100.", "RPBE single point, with a search for lower electronic states, in the DFT code, 2 runs (156 atoms): 28 to 47 s each on one H200.", "r²SCAN relaxation (156 atoms): 44 s on one H200.", "r²SCAN relaxation, 5 runs (156 to 157 atoms): 49 to 64 s each on one H100.", "r²SCAN single point, with a search for lower electronic states, in the DFT code (156 atoms): 240 s on one H200."]}